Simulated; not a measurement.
{"reaction": "Al(CH3O)2F + CH3OH → Al(CH3O)3 + HF", "what": "Protolysis in the gas: the CH3O of CH3OH takes the place of F on Al, and that leaves with its H.", "about": "One reaction of two uncharged molecules in the gas. The first is a precursor for atomic layer or chemical vapour deposition, a fragment of one or the product of its earlier exchanges, and the other a co-reactant, etchant, by-product or radical that it may meet. Such reactions run where doses overlap, and are only analogues of those on a surface. The reaction was listed by rule, so the same pair may react faster in another way, and its molecules may never have been made. Each is taken as a monomer, though some, such as BH3 and many of Al's, dimerise. Formulas show which atoms are joined, and no multiple bonds.", "method": {"program": "PySCF 2.15.1, in Gaussian basis sets with density fitting. Elements beyond Kr have scalar-relativistic core potentials, and lighter ones no relativity.", "search": "The learned potential OrbMol-v2 searched each molecule's shapes, conformers and spins. It sought the path from random guesses with the bonds half made, and by drawing the free molecules together, and followed each saddle down on both sides. Isomers of one complex are taken to interconvert freely.", "structures": "The lowest few forms of each molecule and the lowest path's saddles were relaxed in ωB97X-D3(BJ), in def2-TZVP with def2-SVP on C and H. So were that path's intermediates, and the reactants' complex and the deepest one where the potential binds them by over 34 kJ/mol, in one whole spin. That functional also gave the harmonic vibrations (by finite differences), the dipoles, the Mayer bond orders and the Hirshfeld charges, whose free atoms are spherical, spin-restricted Hartree–Fock ones.", "energies": "Single points on those structures in def2-TZVPD, with no counterpoise correction. ωB97M-V is the main method, and each molecule has the spin that is lowest in it. Open shells are unrestricted, and so is a singlet saddle, pair's complex or molecule with a partly filled d shell, where ωB97X-D3(BJ) finds that lower. Those states were tested for stability only in that functional, from which the others start. The d⁰ molecules of Cr, Ru and Os were tested too, unless a doubt says otherwise, but are taken as open shells only where all four functionals prefer that by 8 kJ/mol or more, since exact exchange favours it. Other singlet molecules are restricted and untested. r²SCAN has no exact exchange, and usually puts barriers too low. Spin–orbit coupling is left out, but for the levels of free O, OH and halogen atoms, which are from separate first-order PBE0 runs in our DFT code.", "CCSD(T)": "On restricted Hartree–Fock orbitals with a frozen core, in def2-TZVPP, plus MP2's change on going to def2-QZVPP. It isn't extrapolated to a complete basis. Transition metals' outer s and p shells, and the d shells of Ga to Br and In to I, are correlated in these valence bases with no counterpoise correction, which overbinds their saddles and complexes (by up to 26 kJ/mol, or 39%, in a few tests in MP2).", "thermal_terms": "Ideal gases at 1 bar, of rigid rotors with unscaled harmonic vibrations, each in one conformer. The entropy of modes under about 100 cm⁻¹ is damped by Grimme's formula. All the methods share these terms.", "rates": "Transition-state theory from the free reactants over each saddle, with Eckart's tunnelling. That is in series with their meeting, as hard spheres 5 Å across, and with the products' parting, by detailed balance with such a meeting (or for a single product, with its falling apart at kT/h). They're forward rates, in the limit of high pressure, with any complex in a steady state. An error of 10 kJ/mol changes one eightfold at 300 °C. The shared entropies' error can be tenfold too, and isn't in the spread."}, "known_errors": ["Against measurements on small molecules, ωB97M-V missed three of our five marks. Its reaction enthalpies are off by 7 kJ/mol on average (8%) in 27 cases with no transition metal, which passed, and by 20 (24%) in 14 with one, which missed. Its 16 rates of abstraction are off threefold on average, which passed. Its 12 other rates are off twentyfold, and their changes between like cases by 106%, which missed. The worst are its only two of transition metals: Ti(NMe2)4 with NH3 is ten million times too slow, for no known reason, and Fe(CO)4 with H2, which changes spin, 20,000 times too fast. Its 20 activation energies are off by 7 kJ/mol (42%), which missed. In that order CCSD(T), which lacks that Ti case, is off by 6%, 16%, elevenfold, eightfold and 21%. Four more cases have no calculated rate. Nearly all the rates are of silanes and germanes, and none is of Mo, W, Ru, Rh or Ir, nor of an exchange between centres, a silylation, an addition to an oxo or a transfer of O.", "In 47 random cases with a rate, most of them small, a separate search from other random starts gave one over ten times higher in 1 (2%), by 300,000 times, and over ten times lower in 2.", "DFT refines only the potential's lowest saddle for a stage, unless that fails. "], "molecules": {"Al(CH3O)2F": {"spin": "singlet", "reacting_bonds": ["Al–F 1.65 Å, order 1.10"], "charges_e": ["Al +0.75"], "dipole_D": 1.95, "symmetry_number": 1}, "CH3OH": {"spin": "singlet", "reacting_bonds": ["H–O 0.96 Å, order 0.98"], "dipole_D": 1.78, "symmetry_number": 1}, "Al(CH3O)3": {"spin": "singlet", "reacting_bonds": ["Al–O 1.68 Å, order 1.18"], "charges_e": ["Al +0.71"], "dipole_D": 0.01, "symmetry_number": 3}, "HF": {"spin": "singlet", "reacting_bonds": ["H–F 0.93 Å, order 0.97"], "dipole_D": 1.9, "symmetry_number": 1}}, "reaction_enthalpy_at_298_K_kJ_mol": {"ωB97M-V": 47.2, "PW6B95-D3(BJ)": 48.2, "PBE0-D3(BJ)": 46.6, "r²SCAN-D4": 49.2, "CCSD(T)": 47.5, "range": "2.6 kJ/mol, 5% of their mean size", "signs": "agree"}, "of_which_zero_point_kJ_mol": -6.4, "reaction_entropy_at_298_K_J_mol_K": -27.3, "ωB97M-V_reaction_free_energy_at_1_bar_kJ_mol": {"100 °C": 58.0, "200 °C": 61.5, "300 °C": 64.9, "400 °C": 68.3}, "paths": [{"whole_spin": "singlet", "tries": 76, "path": "The lowest found. A lower one may exist.", "stages": [{"no_barrier": "On the potential the free products can fall together into the reactants' complex with no barrier. ωB97X-D3(BJ) single points at 22 places on that approach, from +2 to -174 kJ/mol over those molecules in their lowest spins, show none over 4 kJ/mol, though one between two of them wouldn't show, and that functional and basis tend to bind more than ωB97M-V does."}], "lowest_complexes_found": [{"what": "the reactants' complex", "enthalpy_over_the_free_reactants_at_298_K_kJ_mol": {"ωB97M-V": -111.6, "PW6B95-D3(BJ)": -108.9, "PBE0-D3(BJ)": -109.0, "r²SCAN-D4": -114.1, "range": "5.2 kJ/mol, 5% of their mean size", "signs": "agree"}, "entropy_at_298_K_J_mol_K": -156.6, "parting": ["Al–F 1.68 Å, order 1.03", "H–O 0.97 Å, order 0.92"], "forming": ["Al–O 1.94 Å, order 0.54", "H–F 3.28 Å, order 0.00"], "charge_on_the_first_reactants_atoms_e": -0.31}]}], "rates": {"no_saddle": "The methods enter only by the reaction's free energy, so their agreement says nothing of the rate's error.", "°C": [100, 200, 300, 400], "log10_rate_constant_cm3_per_molecule_and_s": {"ωB97M-V": [-17.4, -16.0, -15.1, -14.4], "PW6B95-D3(BJ)": [-17.5, -16.1, -15.2, -14.5], "PBE0-D3(BJ)": [-17.3, -15.9, -15.0, -14.4], "r²SCAN-D4": [-17.7, -16.2, -15.3, -14.6], "CCSD(T)": [-17.4, -16.0, -15.1, -14.5], "range": [0.4, 0.3, 0.3, 0.2]}, "ωB97M-V_log10_chance_per_collision": [-8.0, -6.7, -5.8, -5.2], "ωB97M-V_limited_at_300_°C_by": "the products' parting, so this is only a ceiling, and the need to line up can make the real rate far lower"}, "run_times": ["search over shapes, conformers and spins, with the learned potential OrbMol-v2, 4 runs (2 to 16 atoms): 12 to 53 s each on 4 vCPUs (AMD EPYC, Intel Xeon).", "ωB97X-D3(BJ) relaxations and vibrations, and single points in four functionals, in PySCF, 2 runs (12 to 16 atoms): 222 to 469 s each on 8 vCPUs (AMD EPYC).", "ωB97X-D3(BJ) relaxations and vibrations, and single points in four functionals, in PySCF, 2 runs (2 to 6 atoms): 10 to 31 s each on 4 vCPUs (AMD EPYC).", "search for a reaction's path, with the learned potential OrbMol-v2 (18 atoms): 487 s on 16 vCPUs (AMD EPYC).", "ωB97X-D3(BJ) single points along a path, in PySCF (18 atoms): 292 s on 8 vCPUs (Intel Xeon).", "ωB97X-D3(BJ) relaxation of a complex, its vibrations, and single points in four functionals, in PySCF (18 atoms): 816 s on 8 vCPUs (AMD EPYC).", "CCSD(T) in a triple-zeta basis, and MP2 in that and a quadruple-zeta one, in PySCF, 2 runs (12 to 16 atoms): 418 to 1,384 s each on 16 vCPUs (AMD EPYC).", "CCSD(T) in a triple-zeta basis, and MP2 in that and a quadruple-zeta one, in PySCF, 2 runs (2 to 6 atoms): 4 to 21 s each on 4 vCPUs (AMD EPYC)."]}